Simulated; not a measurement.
{"material": "P6₃/mmc PtSb(10-10) on Fm-3m Li₂O(111)", "family": "metals on semiconductors and insulators", "design": {"substrate": "Li2O", "film": "PtSb", "fit": 1}, "method": "One abrupt interface between two stoichiometric slabs in vacuum, at 0 K, with the film strained to the substrate. Indices are on the axes of each space group's standard setting. Each crystal was relaxed beforehand in r²SCAN+rVV10 in VASP. The learned potential PET-MAD ranked its faces and endings, and with D3 chose the arrangement, and but for magnetic metals and some other magnets set the film's thinning and inner displacements and each slab's far face, which DFT holds as they are. r²SCAN+rVV10 in our DFT code (PAW, 480 eV, dipole correction) relaxed up to 6 Å on each side of the interface, and the same atoms of each slab alone, for up to three pairs of endings. The values are those of the pair with the highest work of separation less the cost of its two cuts, which is the potential's less what the bare slabs gain in DFT. Band edges are those of the unstrained bulk crystals in HSE06, plus any spin–orbit shift from r²SCAN in VASP, lined up by the atoms' potentials in each slab's middle, and followed to the interface along any field there.", "check_against_measurements": {"summary": "The barriers were compared with published measurements on 249 pairs, whatever face was measured and with a pair's two barriers related by its measured gap, and were 0.45 eV off for electrons and 0.53 for holes (root mean square), with the largest misses on wide gaps. Their differences between two substrates under one metal beat predicting none, though for electrons only narrowly without the gaps of over 5 eV, but those between two metals on one substrate didn't: they were 0.44 eV off against 0.38, though 70% of those measured at 0.2 eV or more had the right sign. The works were compared with those of 62 pairs, mostly from liquid drops on ceramics or glass and then raised by 28% (the median by which the solid metals' calculated surface energies exceed their liquids' measured surface tensions), and were 0.76 J/m² too high on average, most of all on nitrides, SiC and diamond, and their differences were worse than predicting none (1.04 against 0.54 J/m²). The dipole is unchecked. Where two metals' barriers were calculated to differ by 0.65 eV or more, the measured difference was typically a third of that, so a ranking of metals is the calculation's, and may not hold in real contacts. The 25 electron barriers that were calculated at 0.6 eV or less, with 1.5 eV or more for holes, were 0.5 eV too low on average. About a fifth of the library was added after this comparison: most of its magnets, ordered alloys and semimetals, every crystal of over 24 atoms, and those with Pr, Nd or a noble gas. Eleven electron barriers with those metals, seven of them Cr's, were then 0.77 eV off, or 0.43 without Cr on BN, which was 2.2 eV too low. Three more were stopped unfinished.", "properties": {"electron barrier": {"bar": "missed, with an error in a change of substrate of 0.63 eV, against a bar of 0.40 and 1.31 for predicting no change", "least_change_taken_as_resolved": "0.65 eV"}, "hole barrier": {"bar": "missed, with an error in a change of substrate of 0.80 eV, against a bar of 0.40 and 1.71 for predicting no change", "least_change_taken_as_resolved": "0.8 eV"}}, "failed": {"a barrier's change between two metals on one substrate": "an error of 0.44 eV, against a bar of 0.40 and 0.38 for predicting no change", "work of separation": "an error in a change of 1.04 J/m², against a bar of 0.45 and 0.54 for predicting no change"}}, "known_limit": "Against measurements of liquid metals on crystals with a gap, this method's works of separation did worse than predicting no change. They are those of ideal, clean faces, and can be many times the measured ones, above all on diamond, SiC and nitrides. Our DFT code often warns that a k-mesh, which is shifted off Γ, lacks the crystal's symmetry. For 107 bulk crystals with that warning, the HSE06 gaps were within 0.1 eV of VASP's. Its effect on the slabs is untested.", "warnings": ["Nothing tests how far the two crystals would react in time, or whether this interface could be grown. Other faces, endings or oxygen contents can give very different values."], "substrate": {"formula": "Li2O", "space_group": "Fm-3m", "lattice_lengths_A": [4.565, 4.565, 4.565], "face": "(111)", "cells_in_the_ending": 1, "outer_planes_before_relaxing": "Li, O at 0.7 Å, Li at 1.3 Å, Li at 2.6 Å", "on_the_relaxed_bare_face": "each element's outermost atom lies at a depth of 0.0 Å for Li and 0.6 Å for O", "hse06_gap_eV": 6.67, "r2scan_rvv10_gap_without_spin_orbit_coupling_eV": 5.72, "spin_orbit_coupling_included": false, "bare_ionisation_energy_eV": 4.97, "bare_electron_affinity_eV": -1.69}, "film": {"formula": "PtSb", "space_group": "P6_3/mmc", "lattice_lengths_A": [4.16, 4.16, 5.52], "face": "(10-10)", "cells_in_the_ending": 1, "outer_planes_before_relaxing": "Sb, Pt₂ at 1.2 Å, Sb at 2.4 Å", "on_the_relaxed_bare_face": "each element's outermost atom lies at a depth of 0.0 Å for Sb and 1.1 Å for Pt", "note": "The lattice lengths are the unstrained crystal's, and the bare levels the strained film's.", "bare_work_function_eV": 4.66}, "fit": "3 cells of PtSb(10-10) on 8 of Li₂O(111), with [0001] along [1-21], in 72.2 Å² and 216 atoms; the film is strained by +3.5% and +1.3% in the plane and −2.4% along its normal", "values": {"electron_barrier_eV": 4.43, "hole_barrier_eV": 2.24, "work_of_separation_J_per_m2": 0.42, "shortest_distance_across_A": 2.13, "interface_dipole_eV": 1.92}, "standard_errors": {}, "definitions": {"electron_barrier_eV": "The substrate's conduction edge less the Fermi level.", "hole_barrier_eV": "The Fermi level less the substrate's valence edge.", "work_of_separation_J_per_m2": "The energy to part the interface into two relaxed slabs, with the film still strained.", "shortest_distance_across_A": "The shortest distance between an atom of the substrate and one of the film.", "interface_dipole_eV": "How far joining raises the film's levels against the substrate's, from where a common vacuum level puts them."}, "search": ["the learned potential PET-MAD, with D3's dispersion, relaxed 32 placings, and has a work of separation of 0.56 J/m² for this one", "Li₂O ends, before relaxing and in one cell of its face, in Li, O at 0.7 Å, Li at 1.3 Å, Li at 2.6 Å", "PtSb ends, before relaxing and in one cell of its face, in Sb, Pt₂ at 1.2 Å, Sb at 2.4 Å"], "other_endings": [], "bonding": "shortest distance across 2.13 Å (Sb–O, the film's atom first); contacts within 1.17 times their covalent radii and 0.7 Å of both atoms' shortest: Sb–O 1.4 per nm² at 2.13 Å, Sb–Li 6.9 per nm² at 2.70–2.89 Å, Pt–Li 2.8 per nm² at 2.99 Å", "structure": {"cell_A": [[0.0, 5.591, 0.0], [-12.911, 0.0, 0.0], [0.0, 0.0, 46.08]], "symbols": "Li O Li Li O Li Li O Li Li O Li Li O Li Li O Li Li O Li Li O Li Li O Li Li O Li Li O Li Li O Li Li O Li Li O Li Li O Li Li O Li Li O Li Li O Li Li O Li Li O Li Li O Li Li O Li Li O Li Li O Li Li O Li Li O Li Li O Li Li O Li Li O Li Li O Li Li O Li Li O Li Li O Li Li O Li Li O Li Li O Li Li O Li Li O Li Li O Li Li O Li Li O Li Li O Li Li O Li Li O Li Li O Li Li O Li Li O Li Li O Li Li O Li Li O Li Li O Li Li O Li Li O Li Li O Li Li O Li Li O Li Sb Pt Pt Sb Sb Pt Pt Sb Sb Pt Pt Sb Sb Pt Pt Sb Sb Pt Pt Sb Sb Pt Pt Sb Sb Pt Pt Sb Sb Pt Pt Sb Sb Pt Pt Sb Sb Pt Pt Sb Sb Pt Pt Sb Sb Pt Pt Sb", "substrate_atoms": 168, "positions_from_the_learned_potential_A": [[-9.68, 1.86, 7.08], [-11.29, 2.79, 7.71], [-8.06, 0.93, 8.37], [-11.3, 2.79, 9.68], [-8.06, 0.93, 10.34], [-9.68, 1.86, 10.99], [-8.07, 0.93, 12.29], [-9.68, 1.86, 12.95], [-11.3, 2.8, 13.61], [-9.68, 1.86, 14.93], [-11.3, 2.8, 15.59], [-8.07, 0.93, 16.24], [-11.3, 2.8, 17.56], [-8.07, 0.93, 18.22], [-9.68, 1.86, 18.88], [-8.07, 0.93, 20.19], [-9.68, 1.85, 20.83], [-11.3, 2.8, 21.49], [-9.69, 1.83, 22.8], [-9.68, 5.58, 23.45], [-8.04, 0.96, 24.17], [-11.3, 4.66, 7.08], [-12.91, 5.59, 7.71], [-9.68, 3.73, 8.37], [-12.91, 5.59, 9.68], [-9.68, 3.73, 10.34], [-11.3, 4.66, 10.99], [-9.68, 3.73, 12.29], [-11.3, 4.66, 12.95], [0.0, 5.59, 13.61], [-11.3, 4.66, 14.93], [0.0, 5.59, 15.59], [-9.68, 3.73, 16.24], [0.0, 5.59, 17.56], [-9.68, 3.73, 18.22], [-11.3, 4.66, 18.88], [-9.68, 3.72, 20.18], [-11.3, 4.66, 20.83], [-0.01, 5.59, 21.49], [-11.3, 4.67, 22.82], [-11.29, 2.78, 23.42], [-9.69, 3.65, 24.03], [-6.45, 1.86, 7.08], [-8.07, 2.79, 7.71], [-4.84, 0.93, 8.37], [-8.07, 2.79, 9.68], [-4.84, 0.93, 10.34], [-6.45, 1.86, 10.99], [-4.84, 0.93, 12.29], [-6.46, 1.86, 12.95], [-8.07, 2.8, 13.61], [-6.46, 1.86, 14.93], [-8.07, 2.8, 15.59], [-4.84, 0.93, 16.24], [-8.07, 2.8, 17.56], [-4.84, 0.93, 18.22], [-6.46, 1.86, 18.88], [-4.84, 0.94, 20.19], [-6.46, 1.86, 20.82], [-8.07, 2.79, 21.49], [-6.46, 1.86, 22.8], [-6.47, 0.01, 23.43], [-4.82, 0.98, 24.12], [-8.07, 4.66, 7.08], [-9.68, 5.59, 7.71], [-6.45, 3.73, 8.37], [-9.68, 5.59, 9.68], [-6.45, 3.73, 10.34], [-8.07, 4.66, 10.99], [-6.46, 3.73, 12.29], [-8.07, 4.66, 12.95], [-9.68, 5.59, 13.61], [-8.07, 4.66, 14.93], [-9.68, 5.59, 15.59], [-6.46, 3.73, 16.24], [-9.68, 5.59, 17.56], [-6.46, 3.73, 18.22], [-8.07, 4.66, 18.88], [-6.46, 3.73, 20.19], [-8.07, 4.66, 20.83], [-9.68, 5.58, 21.47], [-8.06, 4.67, 22.81], [-8.08, 2.78, 23.41], [-6.5, 3.69, 24.09], [-3.23, 1.86, 7.08], [-4.84, 2.79, 7.71], [-1.61, 0.93, 8.37], [-4.84, 2.79, 9.68], [-1.61, 0.93, 10.34], [-3.23, 1.86, 10.99], [-1.61, 0.93, 12.29], [-3.23, 1.86, 12.95], [-4.84, 2.8, 13.61], [-3.23, 1.86, 14.93], [-4.84, 2.8, 15.59], [-1.61, 0.93, 16.24], [-4.84, 2.8, 17.56], [-1.61, 0.93, 18.22], [-3.23, 1.86, 18.88], [-1.62, 0.94, 20.19], [-3.23, 1.87, 20.83], [-4.84, 2.81, 21.49], [-3.23, 1.89, 22.8], [-3.23, 0.02, 23.45], [-1.65, 0.98, 24.12], [-4.84, 4.66, 7.08], [-6.45, 5.59, 7.71], [-3.22, 3.73, 8.37], [-6.46, 5.59, 9.68], [-3.22, 3.73, 10.34], [-4.84, 4.66, 10.99], [-3.23, 3.73, 12.29], [-4.84, 4.66, 12.95], [-6.46, 5.59, 13.61], [-4.84, 4.66, 14.93], [-6.46, 5.59, 15.59], [-3.23, 3.73, 16.24], [-6.46, 5.59, 17.56], [-3.23, 3.73, 18.22], [-4.84, 4.66, 18.88], [-3.23, 3.73, 20.19], [-4.84, 4.66, 20.83], [-6.45, 5.59, 21.48], [-4.84, 4.67, 22.85], [-4.85, 2.8, 23.44], [-3.23, 3.72, 24.17], [-12.91, 1.86, 7.08], [-1.61, 2.79, 7.71], [-11.29, 0.93, 8.37], [-1.61, 2.79, 9.68], [-11.29, 0.93, 10.34], [-12.91, 1.86, 10.99], [-11.3, 0.93, 12.29], [-0.0, 1.86, 12.95], [-1.61, 2.8, 13.61], [-0.0, 1.86, 14.93], [-1.61, 2.8, 15.59], [-11.3, 0.93, 16.24], [-1.61, 2.8, 17.56], [-11.3, 0.93, 18.22], [-0.0, 1.86, 18.88], [-11.3, 0.93, 20.19], [-12.91, 1.86, 20.82], [-1.61, 2.81, 21.5], [-0.0, 1.85, 22.8], [-12.9, 0.01, 23.44], [-11.34, 0.97, 24.18], [-1.61, 4.66, 7.08], [-3.23, 5.59, 7.71], [-12.91, 3.73, 8.37], [-3.23, 5.59, 9.68], [-12.91, 3.73, 10.34], [-1.61, 4.66, 10.99], [-0.0, 3.73, 12.29], [-1.61, 4.66, 12.95], [-3.23, 5.59, 13.61], [-1.61, 4.66, 14.93], [-3.23, 5.59, 15.59], [-0.0, 3.73, 16.24], [-3.23, 5.59, 17.56], [-0.0, 3.73, 18.22], [-1.61, 4.66, 18.88], [-0.0, 3.73, 20.19], [-1.61, 4.66, 20.83], [-3.23, 5.59, 21.5], [-1.62, 4.67, 22.85], [-1.61, 2.8, 23.44], [-12.88, 3.69, 24.09], [-7.53, 2.07, 39.0], [-9.68, 0.68, 37.86], [-9.68, 3.46, 37.86], [-11.83, 4.87, 36.91], [-9.68, 2.07, 35.56], [-11.83, 0.67, 34.47], [-11.83, 3.48, 34.47], [-9.68, 4.87, 33.35], [-7.53, 2.08, 32.11], [-9.68, 0.69, 30.98], [-9.68, 3.48, 30.99], [-11.83, 4.86, 29.9], [-9.68, 2.1, 28.56], [-7.54, 0.68, 27.57], [-7.51, 3.48, 27.57], [-9.68, 4.92, 26.52], [-11.83, 2.07, 39.0], [-1.08, 0.68, 37.86], [-1.07, 3.46, 37.86], [-3.22, 4.87, 36.91], [-1.07, 2.07, 35.56], [-3.23, 0.67, 34.47], [-3.22, 3.48, 34.47], [-1.07, 4.87, 33.35], [-11.83, 2.08, 32.11], [-1.08, 0.68, 30.99], [-1.07, 3.46, 30.98], [-3.23, 4.87, 29.91], [-1.07, 2.05, 28.56], [-11.82, 0.68, 27.57], [-11.85, 3.48, 27.57], [-1.09, 4.85, 26.53], [-3.22, 2.07, 39.0], [-5.38, 0.68, 37.86], [-5.38, 3.46, 37.86], [-7.53, 4.87, 36.91], [-5.38, 2.07, 35.56], [-7.53, 0.67, 34.47], [-7.53, 3.48, 34.47], [-5.38, 4.87, 33.35], [-3.23, 2.08, 32.11], [-5.38, 0.68, 30.99], [-5.38, 3.46, 30.98], [-7.53, 4.86, 29.9], [-5.38, 2.05, 28.55], [-3.22, 0.66, 27.58], [-3.23, 3.45, 27.6], [-5.36, 4.85, 26.53]], "relaxed_positions_A": [[-9.68, 1.86, 7.08], [-11.29, 2.79, 7.71], [-8.06, 0.93, 8.37], [-11.3, 2.79, 9.68], [-8.06, 0.93, 10.34], [-9.68, 1.86, 10.99], [-8.07, 0.93, 12.29], [-9.68, 1.86, 12.95], [-11.3, 2.8, 13.61], [-9.68, 1.86, 14.93], [-11.3, 2.8, 15.59], [-8.07, 0.93, 16.24], [-11.3, 2.8, 17.56], [-8.07, 0.93, 18.22], [-9.68, 1.86, 18.88], [-8.03, 0.94, 20.2], [-9.68, 1.81, 20.88], [-11.29, 2.79, 21.56], [-9.68, 1.76, 22.9], [-9.68, 5.51, 24.13], [-7.79, 1.05, 24.42], [-11.3, 4.66, 7.08], [-12.91, 5.59, 7.71], [-9.68, 3.73, 8.37], [-12.91, 5.59, 9.68], [-9.68, 3.73, 10.34], [-11.3, 4.66, 10.99], [-9.68, 3.73, 12.29], [-11.3, 4.66, 12.95], [0.0, 5.59, 13.61], [-11.3, 4.66, 14.93], [0.0, 5.59, 15.59], [-9.68, 3.73, 16.24], [0.0, 5.59, 17.56], [-9.68, 3.73, 18.22], [-11.3, 4.66, 18.88], [-9.68, 3.66, 20.2], [-11.27, 4.65, 20.89], [0.01, 5.55, 21.54], [-11.29, 4.63, 23.01], [-11.29, 2.73, 23.49], [-9.68, 3.36, 24.33], [-6.45, 1.86, 7.08], [-8.07, 2.79, 7.71], [-4.84, 0.93, 8.37], [-8.07, 2.79, 9.68], [-4.84, 0.93, 10.34], [-6.45, 1.86, 10.99], [-4.84, 0.93, 12.29], [-6.46, 1.86, 12.95], [-8.07, 2.8, 13.61], [-6.46, 1.86, 14.93], [-8.07, 2.8, 15.59], [-4.84, 0.93, 16.24], [-8.07, 2.8, 17.56], [-4.84, 0.93, 18.22], [-6.46, 1.86, 18.88], [-4.84, 0.92, 20.2], [-6.47, 1.86, 20.84], [-8.08, 2.79, 21.56], [-6.44, 1.83, 22.8], [-6.46, -0.01, 23.49], [-4.77, 0.97, 24.13], [-8.07, 4.66, 7.08], [-9.68, 5.59, 7.71], [-6.45, 3.73, 8.37], [-9.68, 5.59, 9.68], [-6.45, 3.73, 10.34], [-8.07, 4.66, 10.99], [-6.46, 3.73, 12.29], [-8.07, 4.66, 12.95], [-9.68, 5.59, 13.61], [-8.07, 4.66, 14.93], [-9.68, 5.59, 15.59], [-6.46, 3.73, 16.24], [-9.68, 5.59, 17.56], [-6.46, 3.73, 18.22], [-8.07, 4.66, 18.88], [-6.46, 3.71, 20.2], [-8.1, 4.65, 20.89], [-9.68, 5.55, 21.29], [-8.07, 4.63, 23.01], [-8.08, 2.73, 23.49], [-6.43, 3.63, 24.2], [-3.23, 1.86, 7.08], [-4.84, 2.79, 7.71], [-1.61, 0.93, 8.37], [-4.84, 2.79, 9.68], [-1.61, 0.93, 10.34], [-3.23, 1.86, 10.99], [-1.61, 0.93, 12.29], [-3.23, 1.86, 12.95], [-4.84, 2.8, 13.61], [-3.23, 1.86, 14.93], [-4.84, 2.8, 15.59], [-1.61, 0.93, 16.24], [-4.84, 2.8, 17.56], [-1.61, 0.93, 18.22], [-3.23, 1.86, 18.88], [-1.61, 0.92, 20.2], [-3.23, 1.86, 20.83], [-4.84, 2.8, 21.5], [-3.23, 1.88, 22.79], [-3.23, -0.0, 23.44], [-1.68, 0.97, 24.13], [-4.84, 4.66, 7.08], [-6.45, 5.59, 7.71], [-3.22, 3.73, 8.37], [-6.46, 5.59, 9.68], [-3.22, 3.73, 10.34], [-4.84, 4.66, 10.99], [-3.23, 3.73, 12.29], [-4.84, 4.66, 12.95], [-6.46, 5.59, 13.61], [-4.84, 4.66, 14.93], [-6.46, 5.59, 15.59], [-3.23, 3.73, 16.24], [-6.46, 5.59, 17.56], [-3.23, 3.73, 18.22], [-4.84, 4.66, 18.88], [-3.23, 3.73, 20.19], [-4.85, 4.65, 20.84], [-6.46, 5.55, 21.54], [-4.83, 4.64, 22.86], [-4.85, 2.78, 23.44], [-3.23, 3.69, 24.23], [-12.91, 1.86, 7.08], [-1.61, 2.79, 7.71], [-11.29, 0.93, 8.37], [-1.61, 2.79, 9.68], [-11.29, 0.93, 10.34], [-12.91, 1.86, 10.99], [-11.3, 0.93, 12.29], [0.0, 1.86, 12.95], [-1.61, 2.8, 13.61], [0.0, 1.86, 14.93], [-1.61, 2.8, 15.59], [-11.3, 0.93, 16.24], [-1.61, 2.8, 17.56], [-11.3, 0.93, 18.22], [0.0, 1.86, 18.88], [-11.34, 0.94, 20.2], [-12.9, 1.86, 20.84], [-1.62, 2.8, 21.5], [-0.02, 1.83, 22.8], [-12.9, -0.01, 23.49], [-11.57, 1.05, 24.42], [-1.61, 4.66, 7.08], [-3.23, 5.59, 7.71], [-12.91, 3.73, 8.37], [-3.23, 5.59, 9.68], [-12.91, 3.73, 10.34], [-1.61, 4.66, 10.99], [0.0, 3.73, 12.29], [-1.61, 4.66, 12.95], [-3.23, 5.59, 13.61], [-1.61, 4.66, 14.93], [-3.23, 5.59, 15.59], [0.0, 3.73, 16.24], [-3.23, 5.59, 17.56], [0.0, 3.73, 18.22], [-1.61, 4.66, 18.88], [0.0, 3.71, 20.2], [-1.6, 4.65, 20.84], [-3.23, 5.58, 21.51], [-1.63, 4.64, 22.86], [-1.61, 2.78, 23.44], [-12.94, 3.63, 24.2], [-7.53, 2.3, 38.88], [-9.68, 0.91, 37.74], [-9.68, 3.68, 37.74], [-11.83, 5.09, 36.79], [-9.68, 2.3, 35.44], [-11.83, 0.9, 34.35], [-11.83, 3.7, 34.35], [-9.68, 5.1, 33.23], [-7.53, 2.3, 31.99], [-9.68, 0.91, 30.83], [-9.68, 3.7, 30.89], [-11.82, 5.09, 29.73], [-9.68, 2.36, 28.44], [-7.54, 0.94, 27.4], [-7.51, 3.72, 27.39], [-9.68, 5.27, 26.24], [-11.83, 2.3, 38.88], [-1.08, 0.91, 37.74], [-1.07, 3.68, 37.74], [-3.22, 5.09, 36.79], [-1.07, 2.3, 35.44], [-3.23, 0.9, 34.35], [-3.23, 3.7, 34.35], [-1.07, 5.1, 33.23], [-11.83, 2.3, 31.99], [-1.07, 0.9, 30.89], [-1.05, 3.69, 30.87], [-3.23, 5.1, 29.83], [-1.04, 2.29, 28.45], [-11.82, 0.94, 27.4], [-11.85, 3.72, 27.39], [-1.1, 5.08, 26.46], [-3.22, 2.3, 38.88], [-5.38, 0.91, 37.74], [-5.38, 3.68, 37.74], [-7.53, 5.09, 36.79], [-5.38, 2.3, 35.44], [-7.53, 0.9, 34.35], [-7.53, 3.7, 34.35], [-5.38, 5.1, 33.23], [-3.23, 2.3, 31.99], [-5.39, 0.9, 30.89], [-5.4, 3.69, 30.87], [-7.55, 5.09, 29.73], [-5.41, 2.29, 28.45], [-3.23, 0.91, 27.55], [-3.23, 3.68, 27.56], [-5.35, 5.08, 26.46]], "largest_force_eV_per_A": 0.045}, "run_times": ["structure search with the learned potential PET-MAD and D3 (216 atoms): 346 s on 16 vCPUs (AMD EPYC).", "r²SCAN+rVV10 potentials and edges of a bulk crystal in our DFT code (3 atoms): 4 s on 16 vCPUs (AMD EPYC).", "HSE06 band edges of a bulk crystal in our DFT code (3 atoms): 4 s on 16 vCPUs (AMD EPYC).", "r²SCAN+rVV10 relaxation of a slab in our DFT code, 3 runs (48 to 216 atoms): 74 to 3,524 s each on 16 vCPUs (AMD EPYC, Intel Xeon).", "r²SCAN+rVV10 single point of a slab in our DFT code, 3 runs (48 to 216 atoms): 61 to 640 s each on 16 vCPUs (AMD EPYC, Intel Xeon)."]}